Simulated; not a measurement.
{"series": "NH₂ replaced by F, on aminated monoclinic HfO₂(001), with 3.8 bridging NH₂ and 3.8 bridging OH per nm²", "what_changes": "the coverage", "about": "These values are gathered from the members' own records, and the series may have further members that aren't given here. A pair of members is compared in the methods that have both. The methods disagree on it if two put it in opposite orders, each by more than any stated margin, and it's otherwise too close to tell if one is within that margin. Signs are counted likewise. A percentage is null where the mean size is within the margin. Agreement between methods doesn't show that they're right.", "quantities": [{"quantity": "the mean energy of NH₂(surface) + HF(g) → F(surface) + NH₃(g), in eV"}, {"quantity": "the rise of the vacuum level over the slab's inside, in eV", "methods_and_checks": [{"for": ["0.9 per nm², or 1/4 for each (1×1) cell of the unreconstructed face", "1.9 per nm², or 1/2 for each (1×1) cell of the unreconstructed face"], "about": "r²SCAN+rVV10, on the lowest structures that a search on learned potentials and DFT's relaxations found. A mean or a change counts from the starting surface. RPBE, rev-vdW-DF2 and HSE06 are single points on the r²SCAN+rVV10 structures and lattice, and of those only rev-vdW-DF2 has dispersion. The cell keeps the untreated lattice, so a modified layer can be strained. Energies have no zero-point, thermal or spin–orbit terms, and none is a barrier. These values haven't been checked against measurements. A rebuilt layer's shift of levels depends on the structure that its search ended in, which all the methods share. In 76 such layers a second search moved it by a mean 22% (0.24 eV) in r²SCAN+rVV10, and by up to 2 eV, with a change of sign. It moved 78 plain overlayers' shifts by a mean 4%, and seven of those by 0.05 to 0.5 eV."}, {"for": ["2.8 per nm², or 3/4 for each (1×1) cell of the unreconstructed face", "3.8 per nm², or 1 for each (1×1) cell of the unreconstructed face"], "about": "r²SCAN+rVV10, on the lowest structures that a search on learned potentials and DFT's relaxations found. A mean or a change counts from the starting surface. RPBE, rev-vdW-DF2 and HSE06 are single points on the r²SCAN+rVV10 structures and lattice, and of those only rev-vdW-DF2 has dispersion. The cell keeps the untreated lattice, so a modified layer can be strained. Energies have no zero-point, thermal or spin–orbit terms, and none is a barrier. These values haven't been checked against measurements. "}], "members": [{"member": "0.9 per nm², or 1/4 for each (1×1) cell of the unreconstructed face", "note": "Its own record lists a doubt.", "HSE06": -0.3}, {"member": "1.9 per nm², or 1/2 for each (1×1) cell of the unreconstructed face", "note": "Its own record lists a doubt.", "RPBE": 0.31, "rev-vdW-DF2": 0.3, "HSE06": 0.39}, {"member": "2.8 per nm², or 3/4 for each (1×1) cell of the unreconstructed face", "note": "Its own record lists a doubt.", "r²SCAN+rVV10": 1.0, "RPBE": 0.96, "rev-vdW-DF2": 0.97, "HSE06": 1.02}, {"member": "3.8 per nm², or 1 for each (1×1) cell of the unreconstructed face", "note": "Its own record lists a doubt.", "r²SCAN+rVV10": 1.35, "RPBE": 1.29, "rev-vdW-DF2": 1.32, "HSE06": 1.38}]}]}